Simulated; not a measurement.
{"material": "amorphous Si₉₄Ti₆ oxide", "family": "silicate, aluminate and oxynitride glasses", "design": {"Al": 0, "Mg": 0, "Sr": 0, "La": 0, "Y": 0, "Sc": 0, "Ta": 0, "Ti": 6, "nitrogen": 0}, "nominal_atomic_percent": {"Si": 31.33, "Ti": 2.0, "O": 66.67}, "method": "One small cell of this glass, which a learned potential quenched from the melt. r²SCAN in the DFT code relaxed the atoms without spin, in a cell whose volume the potential had set, and HSE06 was run on the result. A gap lies between a cell's highest filled and lowest empty levels at Γ, so tail and defect states count. The formation energy is from the elements' crystals and O₂ and N₂ molecules, with no correction. The quench is many orders of magnitude faster than any real melt's, and the glass has no hydrogen or pores, so a deposited film may be denser or lighter. This composition may crystallise or unmix when it is really melted.", "check_against_measurements": "None of these values has been checked against measurements.", "atoms_in_the_cell": {"O": 54, "Si": 26, "Ti": 1}, "shows_crystalline_order": false, "formation_energy_ev_per_atom": -2.918, "r2scan_gap_ev": 3.858, "hse06_gap_ev": 5.238, "relaxation": {"converged": true, "steps": 8, "energy_change_ev": -0.086, "largest_force_left_ev_per_angstrom": 0.017}, "structure_from_the_learned_potential": {"cubic_cell_side_angstrom": 10.767, "positions_angstrom": {"O": [[10.233, 1.075, 9.088], [6.215, 2.846, 1.583], [8.244, 1.728, 4.716], [4.244, 4.408, 5.885], [6.158, 5.397, 2.272], [6.401, 0.08, 6.102], [9.653, 8.277, 2.482], [9.148, 7.465, 10.708], [3.385, 0.48, 9.352], [0.354, 4.699, 2.694], [2.624, 7.193, 7.42], [5.907, 10.079, 8.699], [9.964, 5.248, 9.73], [3.792, 5.105, 3.318], [5.597, 0.524, 0.372], [6.474, 0.568, 2.771], [6.219, 2.671, 6.142], [0.219, 9.678, 4.086], [3.763, 2.05, 7.137], [3.391, 3.211, 9.416], [1.799, 3.649, 0.546], [10.3, 3.498, 4.82], [3.963, 1.559, 2.158], [7.806, 0.81, 9.755], [2.67, 5.713, 9.642], [2.353, 9.125, 5.643], [4.788, 8.788, 6.711], [2.338, 0.394, 3.939], [10.125, 2.028, 2.74], [9.746, 9.891, 0.152], [8.352, 1.377, 7.221], [8.526, 3.23, 8.999], [5.301, 9.108, 2.815], [3.764, 6.906, 5.181], [4.171, 4.721, 0.724], [9.89, 9.517, 8.134], [9.303, 7.063, 7.985], [4.18, 2.159, 4.602], [4.142, 7.155, 1.629], [0.729, 7.369, 9.379], [1.247, 10.095, 9.882], [3.417, 9.696, 0.862], [7.504, 9.171, 1.344], [9.485, 8.336, 5.574], [7.866, 4.578, 0.507], [2.608, 8.724, 3.088], [1.888, 2.862, 3.441], [5.569, 1.885, 8.96], [7.457, 8.698, 7.149], [9.949, 3.067, 0.353], [7.973, 9.532, 3.878], [8.16, 3.819, 3.104], [3.164, 8.43, 9.504], [1.818, 5.008, 5.024]], "Si": [[6.817, 9.747, 2.718], [8.757, 1.656, 8.743], [5.543, 1.4, 1.736], [9.165, 2.74, 3.846], [7.297, 1.456, 6.004], [9.518, 8.942, 4.015], [6.125, 9.611, 7.147], [1.842, 9.648, 4.182], [3.958, 1.883, 8.744], [6.226, 0.583, 9.667], [2.829, 9.901, 10.114], [9.033, 4.072, 10.278], [4.615, 2.829, 5.988], [2.987, 4.349, 10.465], [7.127, 4.146, 1.888], [10.466, 10.28, 9.498], [3.401, 8.049, 6.273], [0.893, 4.06, 4.104], [9.036, 8.694, 1.004], [9.062, 8.449, 7.165], [9.973, 6.821, 9.452], [3.094, 1.73, 3.518], [4.568, 5.634, 1.99], [3.419, 5.372, 4.869], [2.294, 7.147, 9.006], [3.886, 8.696, 2.077]], "Ti": [[0.411, 3.198, 1.633]]}}, "structure_relaxed_by_dft": {"cubic_cell_side_angstrom": 10.767, "positions_angstrom": {"O": [[10.218, 1.081, 9.107], [6.213, 2.86, 1.541], [8.219, 1.741, 4.748], [4.203, 4.411, 5.885], [6.17, 5.399, 2.275], [6.357, 0.113, 6.123], [9.667, 8.271, 2.487], [9.146, 7.47, 10.697], [3.421, 0.464, 9.352], [0.314, 4.608, 2.668], [2.622, 7.18, 7.413], [5.916, 10.066, 8.703], [9.963, 5.253, 9.713], [3.803, 5.113, 3.303], [5.587, 0.512, 0.374], [6.517, 0.594, 2.741], [6.204, 2.704, 6.167], [0.239, 9.686, 4.07], [3.751, 2.066, 7.151], [3.408, 3.207, 9.436], [1.798, 3.679, 0.558], [10.291, 3.483, 4.834], [3.983, 1.565, 2.17], [7.798, 0.806, 9.782], [2.658, 5.716, 9.644], [2.359, 9.11, 5.643], [4.787, 8.78, 6.714], [2.376, 0.376, 3.945], [10.116, 1.995, 2.766], [9.76, 9.892, 0.165], [8.317, 1.37, 7.254], [8.521, 3.233, 9.014], [5.32, 9.144, 2.797], [3.755, 6.902, 5.167], [4.187, 4.731, 0.715], [9.885, 9.495, 8.161], [9.267, 7.056, 7.97], [4.186, 2.158, 4.616], [4.173, 7.166, 1.631], [0.713, 7.371, 9.347], [1.249, 10.123, 9.884], [3.407, 9.696, 0.864], [7.526, 9.173, 1.345], [9.514, 8.347, 5.571], [7.86, 4.61, 0.498], [2.633, 8.712, 3.095], [1.883, 2.833, 3.429], [5.575, 1.874, 8.952], [7.472, 8.741, 7.118], [9.92, 3.081, 0.386], [7.995, 9.561, 3.876], [8.164, 3.787, 3.086], [3.144, 8.428, 9.501], [1.8, 5.0, 4.968]], "Si": [[6.842, 9.769, 2.705], [8.74, 1.657, 8.774], [5.554, 1.412, 1.723], [9.161, 2.719, 3.853], [7.268, 1.48, 6.038], [9.535, 8.951, 4.014], [6.118, 9.617, 7.145], [1.862, 9.64, 4.185], [3.967, 1.885, 8.747], [6.219, 0.572, 9.662], [2.829, 9.899, 10.111], [9.028, 4.087, 10.283], [4.601, 2.844, 6.004], [2.981, 4.356, 10.476], [7.137, 4.149, 1.879], [10.459, 10.285, 9.506], [3.405, 8.034, 6.272], [0.873, 4.021, 4.091], [9.052, 8.689, 1.003], [9.062, 8.452, 7.161], [9.955, 6.826, 9.43], [3.105, 1.73, 3.53], [4.588, 5.638, 1.983], [3.402, 5.367, 4.847], [2.283, 7.145, 8.997], [3.905, 8.702, 2.078]], "Ti": [[0.411, 3.123, 1.624]]}}, "run_times": ["a learned potential's quench at 7 K/ps in LAMMPS, 4 melts to a run, 4 runs (399 atoms): 3,126 to 3,178 s each on 4 vCPUs (Intel Xeon).", "a learned potential's quench of 6 small cells in LAMMPS (81 atoms): 184 s on 4 vCPUs (AMD EPYC).", "r²SCAN relaxation, 6 runs (81 atoms): 21 to 57 s each on 16 vCPUs (AMD EPYC).", "r²SCAN single point, 6 runs (81 atoms): 6 to 12 s each on 16 vCPUs (AMD EPYC, Intel Xeon).", "HSE06 single point, 6 runs (81 atoms): 14 to 21 s each on 16 vCPUs (AMD EPYC)."]}